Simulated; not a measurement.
{"material": "amorphous Si₆₇La₁₄Sr₁₄Sc₅ oxynitride with 22% N", "family": "silicate, aluminate and oxynitride glasses", "design": {"Al": 0, "Mg": 0, "Sr": 14, "La": 14, "Y": 0, "Sc": 5, "Ta": 0, "Ti": 0, "nitrogen": 22}, "nominal_atomic_percent": {"Si": 25.87, "La": 5.41, "Sr": 5.41, "Sc": 1.93, "O": 47.88, "N": 13.51}, "method": "One small cell of this glass, which a learned potential quenched from the melt. r²SCAN in the DFT code relaxed the atoms without spin, in a cell whose volume the potential had set, and HSE06 was run on the result. A gap lies between a cell's highest filled and lowest empty levels at Γ, so tail and defect states count. The formation energy is from the elements' crystals and O₂ and N₂ molecules, with no correction. The quench is many orders of magnitude faster than any real melt's, and the glass has no hydrogen or pores, so a deposited film may be denser or lighter. This composition may crystallise, unmix or lose nitrogen when it is really melted.", "check_against_measurements": "None of these values has been checked against measurements.", "atoms_in_the_cell": {"La": 4, "N": 11, "O": 38, "Sc": 1, "Si": 21, "Sr": 5}, "shows_crystalline_order": false, "formation_energy_ev_per_atom": -2.663, "r2scan_gap_ev": 3.097, "hse06_gap_ev": 4.468, "relaxation": {"converged": true, "steps": 7, "energy_change_ev": -0.126, "largest_force_left_ev_per_angstrom": 0.057}, "structure_from_the_learned_potential": {"cubic_cell_side_angstrom": 10.412, "positions_angstrom": {"La": [[5.354, 6.511, 8.25], [9.158, 2.692, 3.077], [2.825, 9.016, 1.077], [1.126, 8.028, 8.452]], "N": [[0.608, 2.256, 9.318], [0.578, 8.055, 3.121], [7.857, 5.195, 7.11], [0.753, 2.418, 1.862], [9.811, 6.379, 8.988], [5.693, 3.957, 8.221], [7.601, 2.711, 5.519], [2.075, 2.106, 4.5], [4.404, 0.946, 5.827], [7.43, 5.407, 9.844], [7.281, 10.406, 6.552]], "O": [[6.141, 0.881, 2.966], [1.77, 5.832, 4.354], [3.523, 3.328, 6.534], [10.075, 6.849, 6.474], [4.785, 4.946, 3.086], [9.202, 4.64, 4.661], [5.121, 10.285, 8.226], [4.286, 5.034, 0.55], [1.949, 1.202, 7.091], [3.376, 7.601, 7.351], [7.448, 9.785, 9.246], [2.072, 10.323, 9.419], [1.78, 4.424, 0.237], [2.624, 8.276, 4.899], [0.274, 3.891, 7.14], [9.578, 1.491, 7.032], [5.205, 8.826, 5.972], [2.416, 0.386, 2.48], [5.859, 3.089, 1.548], [0.469, 8.583, 0.476], [6.224, 7.254, 3.402], [2.65, 6.946, 10.008], [3.392, 2.328, 8.971], [9.298, 6.537, 1.269], [8.026, 1.652, 1.326], [4.581, 6.441, 5.363], [9.085, 0.717, 4.562], [5.682, 0.656, 0.328], [5.294, 8.466, 10.111], [6.593, 4.958, 4.729], [8.467, 3.074, 8.658], [3.16, 7.316, 2.531], [9.673, 4.146, 0.471], [7.703, 7.767, 7.531], [3.343, 4.942, 8.562], [9.661, 9.45, 7.984], [3.411, 2.94, 2.217], [8.651, 8.932, 1.882]], "Sc": [[0.472, 5.176, 5.646]], "Si": [[2.914, 5.38, 10.094], [7.313, 4.252, 8.558], [2.968, 1.85, 5.927], [8.085, 9.376, 7.75], [9.095, 5.599, 10.297], [9.956, 2.759, 8.0], [5.84, 9.909, 9.612], [8.361, 1.291, 5.947], [0.654, 3.267, 0.388], [3.873, 7.854, 5.847], [5.44, 10.361, 6.615], [8.897, 6.513, 7.571], [7.859, 4.366, 5.591], [5.528, 6.01, 4.093], [10.001, 8.002, 1.757], [2.168, 1.976, 2.792], [1.976, 7.259, 3.626], [6.425, 1.517, 1.527], [4.1, 3.521, 8.071], [4.529, 4.008, 1.777], [2.058, 1.377, 8.735]], "Sr": [[5.319, 2.701, 4.403], [6.858, 7.225, 1.148], [7.284, 9.4, 3.916], [9.567, 0.207, 0.033], [0.964, 10.161, 4.677]]}}, "structure_relaxed_by_dft": {"cubic_cell_side_angstrom": 10.412, "positions_angstrom": {"La": [[5.358, 6.52, 8.238], [9.139, 2.721, 3.085], [2.801, 8.999, 1.122], [1.124, 8.03, 8.488]], "N": [[0.607, 2.304, 9.307], [0.66, 8.05, 3.031], [7.873, 5.181, 7.132], [0.76, 2.437, 1.865], [9.825, 6.372, 8.986], [5.683, 3.975, 8.216], [7.61, 2.711, 5.471], [2.075, 2.084, 4.502], [4.407, 0.966, 5.839], [7.425, 5.403, 9.867], [7.273, 0.001, 6.565]], "O": [[6.146, 0.863, 2.961], [1.769, 5.812, 4.33], [3.507, 3.317, 6.551], [10.071, 6.864, 6.457], [4.808, 4.941, 3.077], [9.167, 4.685, 4.644], [5.116, 10.226, 8.221], [4.269, 4.986, 0.548], [1.959, 1.188, 7.105], [3.39, 7.608, 7.343], [7.458, 9.765, 9.251], [2.035, 10.366, 9.467], [1.767, 4.444, 0.263], [2.6, 8.271, 4.908], [0.192, 3.932, 7.11], [9.558, 1.512, 7.036], [5.195, 8.84, 5.926], [2.392, 0.39, 2.473], [5.88, 3.082, 1.569], [0.435, 8.578, 0.413], [6.269, 7.234, 3.419], [2.688, 6.935, 10.021], [3.399, 2.322, 8.987], [9.288, 6.54, 1.257], [8.034, 1.641, 1.314], [4.559, 6.452, 5.336], [9.074, 0.695, 4.574], [5.697, 0.646, 0.327], [5.317, 8.468, 10.145], [6.567, 4.96, 4.774], [8.447, 3.074, 8.68], [3.257, 7.32, 2.583], [9.662, 4.145, 0.469], [7.717, 7.764, 7.537], [3.322, 4.942, 8.56], [9.668, 9.461, 7.962], [3.424, 2.918, 2.225], [8.675, 8.931, 1.905]], "Sc": [[0.436, 5.202, 5.604]], "Si": [[2.917, 5.366, 10.099], [7.306, 4.26, 8.577], [2.953, 1.853, 5.935], [8.091, 9.373, 7.754], [9.093, 5.607, 10.295], [9.929, 2.789, 7.996], [5.851, 9.899, 9.616], [8.357, 1.297, 5.948], [0.643, 3.285, 0.391], [3.868, 7.86, 5.831], [5.427, 10.36, 6.614], [8.911, 6.504, 7.567], [7.85, 4.368, 5.603], [5.532, 6.01, 4.092], [10.014, 7.997, 1.724], [2.168, 1.975, 2.799], [2.016, 7.228, 3.61], [6.438, 1.508, 1.524], [4.087, 3.523, 8.08], [4.537, 3.987, 1.787], [2.048, 1.391, 8.744]], "Sr": [[5.326, 2.689, 4.413], [6.866, 7.225, 1.162], [7.3, 9.39, 3.936], [9.591, 0.241, 0.003], [0.954, 10.121, 4.618]]}}, "run_times": ["a learned potential's quench at 7 K/ps in LAMMPS, 4 melts to a run, 4 runs (399 to 401 atoms): 3,653 to 4,349 s each on 4 vCPUs (AMD EPYC).", "a learned potential's quench of 6 small cells in LAMMPS (80 atoms): 192 s on 4 vCPUs (AMD EPYC).", "r²SCAN relaxation, 6 runs (78 to 83 atoms): 40 to 117 s each on 16 vCPUs (Intel Xeon).", "r²SCAN single point, 6 runs (78 to 83 atoms): 7 to 28 s each on 16 vCPUs (Intel Xeon).", "HSE06 single point, 6 runs (78 to 83 atoms): 16 to 42 s each on 16 vCPUs (AMD EPYC, Intel Xeon)."]}